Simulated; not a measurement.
{"formula": "Y3NbO7", "space_group": "P-1", "property": "band gap", "method": {"name": "HSE06, without phonons or spin–orbit coupling, but for the values that name the coupling", "program": "dft", "known_error": "In our tests on 35 oxides of early transition metals to which it gave over 4 eV, HSE06's gap was always wider than the measured one, mostly an edge of absorption, by 1.0 eV on average."}, "notes": ["Coordinates of k are in the reciprocal axes of the conventional cell."], "structure": {"cell": {"a": 6.329, "b": 6.445, "c": 7.541, "alpha": 73.21, "beta": 89.73, "gamma": 82.4}, "sites": [["Y", "2i", 0.2638, 0.4579, 0.3911], ["Y", "2i", 0.2634, 0.4631, 0.8838], ["Y", "2i", 0.4547, 0.993, 0.25], ["Nb", "1a", 0, 0, 0], ["Nb", "1b", 0, 0, 0.5], ["O", "2i", 0.0746, 0.6672, 0.6054], ["O", "2i", 0.0785, 0.6774, 0.0528], ["O", "2i", 0.0879, 0.9572, 0.2618], ["O", "2i", 0.2904, 0.0684, 0.5175], ["O", "2i", 0.2914, 0.071, 0.9492], ["O", "2i", 0.4426, 0.3476, 0.1649], ["O", "2i", 0.4602, 0.3609, 0.6594]], "relaxed_in": "r²SCAN", "starting_structure": "a guess, made by putting other elements into another crystal's structure, and relaxing or resizing it with learned potentials"}, "values": {"band_gap_eV": 4.46, "gap_type": "indirect, but nearly direct", "valence_top_at": "Γ", "conduction_bottom_at": "zone-boundary point k = (0.5, 0, 0)", "least_direct_gap_eV": 4.48, "least_direct_gap_at": "Γ", "band_gap_with_spin_orbit_eV": 4.46}, "ground_state": {"method": "r²SCAN", "program": "dft", "energy_above_hull_meV_per_atom": 7, "band_gap_eV": 3.41, "magnetic_order": "none"}, "notes_on_the_results": {"notes": ["Spin–orbit coupling doesn't change the gap in r²SCAN on this structure, and so is taken not to change HSE06's."]}, "run_times": {"this_property": ["HSE06 single point with band energies (22 atoms, 18 k-points, bands at 3 k-points): 49 s on 16 vCPUs (AMD EPYC).", "r²SCAN+SOC single point with band energies (22 atoms, 36 k-points, with a search for the band edges): 11 min on 16 vCPUs (AMD EPYC).", "Together these used 3.0 vCPU-hours.", "Of these, the runs added for a study of the band edges with spin–orbit coupling used 2.8 vCPU-hours."]}}